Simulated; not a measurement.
{"property": "how strain changes a point defect's energies", "host": "4H-SiC", "formula": "SiC", "defect": "Al on a site of Si paired with Sc on a site of Si", "symbol": "Al_Si–Sc_Si", "method": "Plane-wave PAW DFT, in a supercell of 400 sites with one k-point at Γ, Gaussian smearing of 0.01 eV and no symmetry, at 0 K and without vibrations, dispersion or spin–orbit coupling. Each charge starts from its own lowest site, structure and spin, which a search of many sites, rebonded shapes and random moves had found in r²SCAN and HSE06, without strain and with an older build. HSE06 relaxed the atoms to 0.005 eV/Å without strain, and to 0.01 at each strain of the series. DD-r²SCAN and r²SCAN each moved the atoms again, without strain. Each method has its own lattice and elastic constants, and its cutoff's middle is 390 eV in HSE06, 450 eV in DD-r²SCAN and 450 eV in r²SCAN. DD-r²SCAN is a dielectric-dependent global hybrid on r²SCAN, whose 15.1% of exact exchange is the inverse of r²SCAN's optical permittivity. G₀W₀ gives only the slope of the host's gap, on r²SCAN's orbitals and lattice and among 6×6×2 k-points. Each relaxed cell was searched for lower electronic states, with an open shell's net spin held. A strained one starts from the unstrained structure and magnetic order, so another form may come lower under strain. Dipoles come from the stress less the perfect supercell's, averaged over the defect's own symmetry. Charged formation energies have Kumagai and Oba's correction, with r²SCAN's static permittivity and its slope in the strain. Their dipoles take the band edge's own slope, in place of the program's estimated offset.", "known_error": "Against measurements, and as a share of their mean size, HSE06 missed the volumes of 12 dopants in Si, Ge, GaAs and diamond by 20% on average, the pressure shifts of 16 levels in Si, Ge, GaAs and InP by 19%, and the traceless dipoles of 6 defects in Si and diamond by 26%, with every clear sign right. Most of those levels' shifts are largely the band's own. No other host was checked, and so no oxide or nitride.", "definitions": "Strain and stress are positive in tension. The conventional cell's a lies along x and its b in the plane of x and y, and tensors are listed as xx, yy, zz, yz, xz and xy. The elastic dipole is minus the formation energy's slope in the strain, with the atoms' chemical potentials fixed. The relaxation volume is that energy's slope in the pressure, where 1 Å³ is 6.24 meV/GPa. It's the crystal's change of volume at a fixed number of sites. An atom's listed neighbours are only its nearest, and may leave out bonds that are over about a tenth longer. A charged defect's values depend on where its electrons go, and have the Fermi level tied to the valence band's top unless they name the conduction band. Where a strain splits either edge, dipoles and slopes take its mean, while the series takes the highest valence state and the lowest conduction one. Under biaxial strain the crystal is a film on the named plane with a free face, and under uniaxial stress a bar along the named direction with free sides, both by linear elasticity. Planes or directions that are alike in HSE06 are listed apart where another method tells them apart. They may be alike only by chance. Otherwise that method's state has less symmetry, or a slight distortion was averaged away in HSE06, and then which of them is singled out is arbitrary. Slopes are for the printed orientation under each equivalent plane or direction. The series takes at each sign the one that lowers the energy most, as if the defect could turn. Each charge is oriented and turned by itself, so the difference of two charges' printed slopes needn't be a level's. The values hold only for the printed form and its copies under the host's symmetry. Any form on an unlike site or along an unlike bond (basal instead of along c, or the reverse) wasn't strained, though it can lie close in energy and have slopes of the other sign.", "notes": ["At the charge 0: Another spin lay close in the search, so the spin is uncertain.", "At the charge -2: In the search this pair lay above its separated parts at every Fermi level, so it isn't bound, and would last only while they can't move."], "host_crystal": {"space_group": "P6_3mc", "a_b_c_Å": {"HSE06": [3.073, 3.073, 10.056], "DD-r²SCAN": [3.069, 3.069, 10.048], "r²SCAN": [3.078, 3.078, 10.077]}, "volume_per_atom_Å3": {"HSE06": 10.28, "DD-r²SCAN": 10.25, "r²SCAN": 10.33}, "bulk_modulus_GPa": {"HSE06": 233, "DD-r²SCAN": 235, "r²SCAN": 227}, "elastic_constants_in_HSE06_GPa": {"C11": 528, "C12": 115, "C13": 58, "C33": 577, "C44": 171, "C66": 207}, "band_gap_eV": {"HSE06": 3.15, "DD-r²SCAN": 3.51, "r²SCAN": 2.61}, "gap_under_pressure_meV_per_GPa": {"HSE06": 2.4, "DD-r²SCAN": 3.0, "r²SCAN": 2.2, "G₀W₀": 4.4}, "dipole_to_add_per_unit_charge_for_the_conduction_band_in_HSE06_eV": [-2.6, -2.6, 6.7, 0.0, 0.0, 0.0]}, "states": [{"charge": 0, "net_spin_μB": 0, "structure_in_HSE06": {"point_group_within_0.1_Å": "1", "in_words": "One Sc has 4 C at 2.09 to 2.18 Å, 1 Al at 2.97 Å and 2 Si at 2.98 to 2.99 Å, and lies 0.23 Å from a site of Si, which in the perfect crystal has 4 neighbours at a mean 1.88 Å. One Al has 4 C at 1.95 to 1.99 Å, and lies on a site of Si, which in the perfect crystal has 4 neighbours at a mean 1.89 Å. The host's other largest moves are C by 0.37 Å and C by 0.34 Å. The largest moments, in μB, are 0.43 on C and -0.40 on C.", "nearest_atoms_Å": ["Sc -0.79 -0.42 1.19", "Al 0.79 0.42 -1.19", "C 2.38 -0.54 -1.77", "C 0.75 2.28 -1.77", "C -0.87 -0.53 -1.68", "C 1.04 0.56 0.79", "C -0.79 -2.46 0.72", "C -2.63 0.57 0.68", "C -0.79 -0.47 3.36", "Si -2.40 0.42 -1.18", "Si -0.81 -2.33 -1.12"]}, "Bader_charges_and_volumes_in_HSE06": "Sc +1.79 e and 9.4 Å³; Al +2.37 e and 4.1 Å³; the perfect host's C -2.87 e and 16.3 Å³; the perfect host's Si +2.87 e and 4.3 Å³", "elastic_dipole_eV": {"HSE06": [20.6, 20.9, 12.1, 0.3, 1.3, 0.0], "DD-r²SCAN": [20.9, 21.2, 12.2, 0.3, 1.3, 0.0], "r²SCAN": [21.0, 18.2, 14.3, 0.6, 1.0, 2.4]}, "relaxation_volume_Å3": {"HSE06": 12.3, "DD-r²SCAN": 12.3, "r²SCAN": 12.6}, "slopes_of_the_formation_energy": {"meV_per_%_of_biaxial_strain": {"(0 0 1)": {"HSE06": -391, "DD-r²SCAN": -399, "r²SCAN": -367}}, "meV_per_%_of_strain_under_uniaxial_stress": {"[1 0 0]": {"HSE06": -153, "DD-r²SCAN": -158, "r²SCAN": -163}, "[1 1 0]": {"HSE06": -156, "DD-r²SCAN": -160, "r²SCAN": -163}, "[0 1 0]": {"HSE06": -155, "DD-r²SCAN": -160, "r²SCAN": -114}}}}, {"charge": -1, "net_spin_μB": 1, "structure_in_HSE06": {"point_group_within_0.04_Å": "m", "in_words": "One Sc has 4 C at 2.10 to 2.17 Å, 1 Al at 2.99 Å and 2 Si at 3.01 Å, and lies 0.18 Å from a site of Si, which in the perfect crystal has 4 neighbours at a mean 1.88 Å. One Al has 4 C at 1.95 to 1.98 Å, and lies on a site of Si, which in the perfect crystal has 4 neighbours at a mean 1.89 Å. The host's other largest moves are C by 0.36 Å. The largest moments, in μB, are 0.45 on C and 0.13 on Sc.", "nearest_atoms_Å": ["Sc -0.76 -0.44 1.21", "Al 0.76 0.44 -1.21", "C 2.35 -0.52 -1.80", "C 0.72 2.30 -1.80", "C -0.90 -0.52 -1.72", "C 1.04 0.60 0.74", "C -0.82 -2.46 0.69", "C -2.54 0.52 0.69", "C -0.80 -0.46 3.38", "Si -0.83 -2.30 -1.15", "Si -2.41 0.43 -1.15"]}, "Bader_charges_and_volumes_in_HSE06": "Sc +1.78 e and 9.2 Å³; Al +2.37 e and 4.1 Å³", "elastic_dipole_eV": {"HSE06": [19.9, 20.4, 15.5, 0.5, 0.8, -0.4], "DD-r²SCAN": [20.3, 20.7, 15.6, 0.5, 0.8, -0.4], "r²SCAN": [19.3, 19.7, 15.2, 0.4, 0.8, -0.4]}, "relaxation_volume_Å3": {"HSE06": 12.8, "DD-r²SCAN": 12.8, "r²SCAN": 12.7}, "relaxation_volume_with_the_Fermi_level_at_the_conduction_band_Å3": {"HSE06": 12.4, "DD-r²SCAN": 12.4, "r²SCAN": 12.4}, "slopes_of_the_formation_energy": {"meV_per_%_of_biaxial_strain": {"(0 0 1)": {"HSE06": -372, "DD-r²SCAN": -381, "r²SCAN": -363}}, "meV_per_%_of_strain_under_uniaxial_stress": {"[1 0 0], [1 1 0]": {"HSE06": -145, "DD-r²SCAN": -149, "r²SCAN": -142}, "[0 1 0]": {"HSE06": -152, "DD-r²SCAN": -157, "r²SCAN": -151}}}}, {"charge": -2, "net_spin_μB": 0, "structure_in_HSE06": {"point_group_within_0.1_Å": "m", "in_words": "One Sc has 4 C at 2.10 to 2.12 Å, and lies on a site of Si, which in the perfect crystal has 4 neighbours at a mean 1.88 Å. One Al has 4 C at 1.94 to 1.99 Å, and lies on a site of Si, which in the perfect crystal has 4 neighbours at a mean 1.89 Å.", "nearest_atoms_Å": ["Al 0.00 -0.88 1.30", "Sc 0.00 0.88 -1.30", "C 0.00 0.99 0.80", "C 1.61 -1.81 0.62", "C -1.61 -1.81 0.62", "C 0.00 -0.89 3.29", "C 1.75 -0.12 -1.93", "C -1.75 -0.12 -1.93", "C 0.00 2.90 -1.93"]}, "Bader_charges_and_volumes_in_HSE06": "Sc +1.79 e and 9.0 Å³; Al +2.38 e and 4.1 Å³", "elastic_dipole_eV": {"HSE06": [19.9, 19.7, 20.6, 1.4, 0.0, 0.0], "DD-r²SCAN": [20.3, 20.1, 20.9, 1.4, 0.0, 0.0], "r²SCAN": [19.1, 18.9, 20.1, 1.3, 0.0, 0.0]}, "relaxation_volume_Å3": {"HSE06": 13.9, "DD-r²SCAN": 13.9, "r²SCAN": 13.7}, "relaxation_volume_with_the_Fermi_level_at_the_conduction_band_Å3": {"HSE06": 13.1, "DD-r²SCAN": 13.0, "r²SCAN": 13.0}, "slopes_of_the_formation_energy": {"meV_per_%_of_biaxial_strain": {"(0 0 1)": {"HSE06": -355, "DD-r²SCAN": -365, "r²SCAN": -345}}, "meV_per_%_of_strain_under_uniaxial_stress": {"[1 0 0]": {"HSE06": -142, "DD-r²SCAN": -147, "r²SCAN": -139}, "[1 1 0], [0 1 0]": {"HSE06": -140, "DD-r²SCAN": -145, "r²SCAN": -137}}}}], "levels": [{"transition": "(0/-1)", "above_the_valence_band_eV": {"HSE06": 0.35, "DD-r²SCAN": 0.51, "r²SCAN": 0.16}, "growth_of_its_distance_from_the_valence_band_meV_per_GPa": {"HSE06": 3, "DD-r²SCAN": 3, "r²SCAN": 1}, "growth_of_its_distance_from_the_conduction_band_meV_per_GPa": {"HSE06": -1, "DD-r²SCAN": 0, "r²SCAN": 1}}, {"transition": "(-1/-2)", "notes": ["These charges' lowest forms are different centres, on unlike sites, along unlike axes or with their parts exchanged. So this level and its shifts hold only if the defect can move from one to the other."], "above_the_valence_band_eV": {"HSE06": 1.17, "DD-r²SCAN": 1.34, "r²SCAN": 0.87}, "growth_of_its_distance_from_the_valence_band_meV_per_GPa": {"HSE06": 7, "DD-r²SCAN": 7, "r²SCAN": 6}, "growth_of_its_distance_from_the_conduction_band_meV_per_GPa": {"HSE06": -4, "DD-r²SCAN": -4, "r²SCAN": -4}}], "agreement_of_the_methods": "Each of the defect's volumes and slopes has 3 methods. Of the 17 that aren't close to zero, they agree on every sign, and their range is a median 5% of the largest size. They agree on the order of the charges' volumes.", "series_in_HSE06": {"hydrostatic_pressure": {"volume_change_%": [-1.5, 0.0, 1.5], "pressure_GPa": [3.6, 0.0, -3.38], "band_gap_eV": [3.154, 3.146, 3.137], "charge_0": {"change_in_formation_energy_meV": [269, 0, -265], "mean_distance_from_Sc_to_its_4_nearest_C_Å": [2.124, 2.135, 2.145], "mean_distance_from_Al_to_its_4_nearest_C_Å": [1.955, 1.966, 1.976]}, "charge_-1": {"change_in_formation_energy_meV": [281, 0, -277], "mean_distance_from_Sc_to_its_4_nearest_C_Å": [2.11, 2.121, 2.131], "mean_distance_from_Al_to_its_4_nearest_C_Å": [1.955, 1.965, 1.976]}, "charge_-2": {"change_in_formation_energy_meV": [304, 0, -300], "mean_distance_from_Sc_to_its_4_nearest_C_Å": [2.099, 2.109, 2.12], "mean_distance_from_Al_to_its_4_nearest_C_Å": [1.961, 1.971, 1.982]}, "(0/-1)_above_the_valence_band_eV": [0.363, 0.351, 0.34], "(-1/-2)_between_different_centres_above_the_valence_band_eV": [1.189, 1.165, 1.142]}, "biaxial_strain_on_(0 0 1)": {"strain_%": [-2.0, -1.0, 0.0, 1.0, 2.0], "stress_GPa": [-13.71, -6.58, 0.0, 6.06, 11.62], "volume_change_per_unit_strain": 1.8, "band_gap_eV": [2.986, 3.073, 3.146, 3.145, 3.042], "rise_of_the_valence_top_beyond_its_mean_slope_meV": [14, 3, 0, 62, 158], "charge_0": {"change_in_formation_energy_meV": [756, 385, 0, -396, -799], "mean_distance_from_Sc_to_its_4_nearest_C_Å": [2.103, 2.119, 2.135, 2.151, 2.167], "mean_distance_from_Al_to_its_4_nearest_C_Å": [1.938, 1.952, 1.966, 1.98, 1.994]}, "charge_-1": {"change_in_formation_energy_meV": [712, 365, 0, -438, -913], "mean_distance_from_Sc_to_its_4_nearest_C_Å": [2.091, 2.105, 2.121, 2.137, 2.153], "mean_distance_from_Al_to_its_4_nearest_C_Å": [1.938, 1.951, 1.965, 1.979, 1.993]}, "charge_-2": {"change_in_formation_energy_meV": [666, 344, 0, -481, -1032], "mean_distance_from_Sc_to_its_4_nearest_C_Å": [2.082, 2.095, 2.109, 2.124, 2.139], "mean_distance_from_Al_to_its_4_nearest_C_Å": [1.943, 1.957, 1.971, 1.986, 2.0]}, "(0/-1)_above_the_valence_band_eV": [0.307, 0.331, 0.351, 0.309, 0.237], "(-1/-2)_between_different_centres_above_the_valence_band_eV": [1.119, 1.145, 1.165, 1.121, 1.046]}, "uniaxial_stress_along_[1 0 0]_unless_another_is_named": {"strain_%": [-1.0, 0.0, 1.0], "stress_GPa": [-5.12, 0.0, 4.87], "volume_change_per_unit_strain": 0.71, "band_gap_eV": [3.04, 3.146, 3.068], "rise_of_the_valence_top_beyond_its_mean_slope_meV": [55, 0, 50], "charge_0": {"direction": ["[1 0 0]", null, "[1 1 0]"], "change_in_formation_energy_meV": [141, 0, -165], "mean_distance_from_Sc_to_its_4_nearest_C_Å": [2.128, 2.135, 2.141], "mean_distance_from_Al_to_its_4_nearest_C_Å": [1.96, 1.966, 1.971]}, "charge_-1": {"direction": ["[1 0 0]", null, "[0 1 0]"], "change_in_formation_energy_meV": [82, 0, -207], "mean_distance_from_Sc_to_its_4_nearest_C_Å": [2.115, 2.121, 2.127], "mean_distance_from_Al_to_its_4_nearest_C_Å": [1.96, 1.965, 1.971]}, "charge_-2": {"direction": ["[1 1 0]", null, "[1 0 0]"], "change_in_formation_energy_meV": [25, 0, -245], "mean_distance_from_Sc_to_its_4_nearest_C_Å": [2.104, 2.109, 2.115], "mean_distance_from_Al_to_its_4_nearest_C_Å": [1.966, 1.971, 1.977]}, "(0/-1)_above_the_valence_band_eV": [0.292, 0.351, 0.31], "(-1/-2)_between_different_centres_above_the_valence_band_eV": [1.108, 1.165, 1.127]}}, "run_times": ["HSE06 relaxation and search for lower states of the perfect supercell, in the DFT code (400 atoms): 36 s on one H200.", "HSE06 relaxation and search for lower states, in the DFT code, 3 runs (400 atoms): 35 to 39 s each on one H100.", "HSE06 relaxations and searches for lower states under strain of the perfect supercell, in the DFT code, 4 runs (400 atoms): 63 to 113 s each on one H200.", "HSE06 relaxations and searches for lower states under strain of the perfect supercell, in the DFT code (400 atoms): 61 s on one H100.", "HSE06 relaxations and searches for lower states under strain, in the DFT code, 3 runs (400 atoms): 218 to 232 s each on one H100.", "DD-r²SCAN relaxation and search for lower states of the perfect supercell, in the DFT code (400 atoms): 45 s on one H100.", "DD-r²SCAN relaxation and search for lower states, in the DFT code, 3 runs (400 atoms): 52 to 59 s each on one H100.", "r²SCAN relaxation and search for lower states of the perfect supercell, in the DFT code (400 atoms): 122 s on 16 vCPUs (AMD EPYC).", "r²SCAN relaxation and search for lower states, in the DFT code, 3 runs (400 atoms): 234 to 439 s each on 16 vCPUs (AMD EPYC 9755, Intel Xeon 6975P-C)."]}